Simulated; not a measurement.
{"series": "Ordered monolayers: R = 11-aminoundecyl; bare Ru(0001); 3.97 molecules per nm²", "what_changes": "the head", "about": "These values are gathered from the members' own records, and the series may have further members that aren't given here. A pair of members is compared in the methods that have both. The methods disagree on it if two put it in opposite orders, each by more than any stated margin, and it's otherwise too close to tell if one is within that margin. Signs are counted likewise. A percentage is null where the mean size is within the margin. Agreement between methods doesn't show that they're right.", "quantities": [{"quantity": "the energy of the equation, per molecule, in eV", "methods_and_checks": ["Plane-wave PAW DFT in VASP 6.6.1, at 0 K with no vibrations. rev-vdW-DF2 relaxed the structures, and r²SCAN+rVV10, optB88-vdW and BEEF-vdW are single points on those. These calculations missed our marks against measured monolayers, as their changes of work function are off by 69 to 87%, mostly too negative, and their energies are unchecked. A second, harder search of 55 random layers found a packing over 0.1 eV lower for 3 of them, by up to 0.3 eV (16%). It moved their changes of work function, which depend strongly on the packing, by about 0.14 eV (12%) on average, and by up to 1.6 eV."], "members": [{"member": "R–COOH → RCOO* + ½ H₂", "rev-vdW-DF2": -2.26, "r²SCAN+rVV10": -2.42, "optB88-vdW": -2.74, "BEEF-vdW": -1.83}, {"member": "R–PO(OH)₂ → RPO₃H* + ½ H₂", "rev-vdW-DF2": -2.99, "r²SCAN+rVV10": -3.3, "optB88-vdW": -3.46, "BEEF-vdW": -2.27}, {"member": "R–SH → RS* + ½ H₂", "rev-vdW-DF2": -3.14, "r²SCAN+rVV10": -3.34, "optB88-vdW": -3.41, "BEEF-vdW": -2.55}], "agreement": {"margin": 0.1, "all methods": {"on_each_member's_sign": {"agree": 3, "disagree": 0}, "on_each_pair's_order": {"agree": 2, "disagree": 0, "too_close_to_tell": 1}}, "r²SCAN+rVV10 against rev-vdW-DF2": {"on_each_member's_sign": {"agree": 3, "disagree": 0}, "on_each_pair's_order": {"agree": 2, "disagree": 0, "too_close_to_tell": 1}, "mean_difference": -0.223, "mean_absolute_difference_as_percent_of_the_mean_size": 8.0, "mean_absolute_difference_in_changes_between_members_as_percent_of_their_mean_size": 17.0}, "optB88-vdW against rev-vdW-DF2": {"on_each_member's_sign": {"agree": 3, "disagree": 0}, "on_each_pair's_order": {"agree": 2, "disagree": 0, "too_close_to_tell": 1}, "mean_difference": -0.407, "mean_absolute_difference_as_percent_of_the_mean_size": 14.5, "mean_absolute_difference_in_changes_between_members_as_percent_of_their_mean_size": 23.9}, "BEEF-vdW against rev-vdW-DF2": {"on_each_member's_sign": {"agree": 3, "disagree": 0}, "on_each_pair's_order": {"agree": 3, "disagree": 0}, "mean_difference": 0.58, "mean_absolute_difference_as_percent_of_the_mean_size": 20.7, "mean_absolute_difference_in_changes_between_members_as_percent_of_their_mean_size": 33.0}}}, {"quantity": "the change of work function, in eV", "methods_and_checks": ["Plane-wave PAW DFT in VASP 6.6.1, at 0 K with no vibrations. rev-vdW-DF2 relaxed the structures, and r²SCAN+rVV10, optB88-vdW and BEEF-vdW are single points on those. These calculations missed our marks against measured monolayers, as their changes of work function are off by 69 to 87%, mostly too negative, and their energies are unchecked. A second, harder search of 55 random layers found a packing over 0.1 eV lower for 3 of them, by up to 0.3 eV (16%). It moved their changes of work function, which depend strongly on the packing, by about 0.14 eV (12%) on average, and by up to 1.6 eV."], "members": [{"member": "R–COOH → RCOO* + ½ H₂", "rev-vdW-DF2": -2.59, "r²SCAN+rVV10": -2.62, "optB88-vdW": -2.53, "BEEF-vdW": -2.38}, {"member": "R–PO(OH)₂ → RPO₃H* + ½ H₂", "rev-vdW-DF2": -3.49, "r²SCAN+rVV10": -3.48, "optB88-vdW": -3.43, "BEEF-vdW": -3.24}, {"member": "R–SH → RS* + ½ H₂", "rev-vdW-DF2": -3.16, "r²SCAN+rVV10": -3.17, "optB88-vdW": -3.11, "BEEF-vdW": -2.94}], "agreement": {"margin": 0.3, "all methods": {"on_each_member's_sign": {"agree": 3, "disagree": 0}, "on_each_pair's_order": {"agree": 2, "disagree": 0, "too_close_to_tell": 1}}, "r²SCAN+rVV10 against rev-vdW-DF2": {"on_each_member's_sign": {"agree": 3, "disagree": 0}, "on_each_pair's_order": {"agree": 3, "disagree": 0}, "mean_difference": -0.01, "mean_absolute_difference_as_percent_of_the_mean_size": 0.5, "mean_absolute_difference_in_changes_between_members_as_percent_of_their_mean_size": 4.4}, "optB88-vdW against rev-vdW-DF2": {"on_each_member's_sign": {"agree": 3, "disagree": 0}, "on_each_pair's_order": {"agree": 3, "disagree": 0}, "mean_difference": 0.0567, "mean_absolute_difference_as_percent_of_the_mean_size": 1.8, "mean_absolute_difference_in_changes_between_members_as_percent_of_their_mean_size": 1.1}, "BEEF-vdW against rev-vdW-DF2": {"on_each_member's_sign": {"agree": 3, "disagree": 0}, "on_each_pair's_order": {"agree": 2, "disagree": 0, "too_close_to_tell": 1}, "mean_difference": 0.227, "mean_absolute_difference_as_percent_of_the_mean_size": 7.4, "mean_absolute_difference_in_changes_between_members_as_percent_of_their_mean_size": 4.4}}}]}